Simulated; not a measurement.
{"series": "Reactions of PtCl2(CO)2 in the gas: oxidative addition", "what_changes": "the other molecule", "about": "These values are gathered from the members' own records, and the series may have further members that aren't given here. A pair of members is compared in the methods that have both. The methods disagree on it if two put it in opposite orders, each by more than any stated margin, and it's otherwise too close to tell if one is within that margin. Signs are counted likewise. A percentage is null where the mean size is within the margin. Agreement between methods doesn't show that they're right.", "quantities": [{"quantity": "the reaction's enthalpy at 298 K, in kJ/mol", "methods_and_checks": ["Single points in def2-TZVPD in PySCF, on ωB97X-D3(BJ) structures (or in a few cases ωB97X-V's) that the learned potential OrbMol-v2 proposed, with harmonic thermal terms. Each is one reaction of free molecules in the gas, which was listed by rule, and the pair may react faster in another way. Against measurements on small molecules, ωB97M-V missed three of our five marks. Its reaction enthalpies are off by 7 kJ/mol on average (8%) in 27 cases with no transition metal, which passed, and by 20 (24%) in 14 with one, which missed. Its 16 rates of abstraction are off threefold on average, which passed. Its 12 other rates are off twentyfold, and their changes between like cases by 106%, which missed. The worst are its only two of transition metals: Ti(NMe2)4 with NH3 is ten million times too slow, for no known reason, and Fe(CO)4 with H2, which changes spin, 20,000 times too fast. Its 20 activation energies are off by 7 kJ/mol (42%), which missed. In that order CCSD(T), which lacks that Ti case, is off by 6%, 16%, elevenfold, eightfold and 21%. Four more cases have no calculated rate. Nearly all the rates are of silanes and germanes, and none is of Mo, W, Ru, Rh or Ir, nor of an exchange between centres, a silylation, an addition to an oxo or a transfer of O."], "members": [{"member": "PtCl2(CO)2 + CH3CH2I → Pt(C2H5)Cl2I(CO)2", "note": "Its own record has doubts.", "ωB97M-V": 51.8, "PW6B95-D3(BJ)": 56.3, "PBE0-D3(BJ)": 55.7, "r²SCAN-D4": 51.2}, {"member": "PtCl2(CO)2 + CH3OH → PtH(CH3O)Cl2(CO)2", "note": "Its own record has doubts.", "ωB97M-V": 175.1, "PW6B95-D3(BJ)": 186.1, "PBE0-D3(BJ)": 184.3, "r²SCAN-D4": 165.9}, {"member": "PtCl2(CO)2 + CH4 → PtH(CH3)Cl2(CO)2", "note": "Its own record has doubts.", "ωB97M-V": 135.1, "PW6B95-D3(BJ)": 154.9, "PBE0-D3(BJ)": 149.9, "r²SCAN-D4": 151.9}, {"member": "PtCl2(CO)2 + Cl2 → PtCl4(CO)2", "note": "Its own record has doubts.", "ωB97M-V": -16.3, "PW6B95-D3(BJ)": -8.5, "PBE0-D3(BJ)": -13.2, "r²SCAN-D4": -25.0}, {"member": "PtCl2(CO)2 + GeH4 → PtH(GeH3)Cl2(CO)2", "note": "Its own record has doubts.", "ωB97M-V": 19.2, "PW6B95-D3(BJ)": 33.8, "PBE0-D3(BJ)": 28.6, "r²SCAN-D4": 30.6}, {"member": "PtCl2(CO)2 + H2 → PtH2Cl2(CO)2", "note": "Its own record has doubts.", "ωB97M-V": 69.8, "PW6B95-D3(BJ)": 91.6, "PBE0-D3(BJ)": 85.3, "r²SCAN-D4": 92.1}, {"member": "PtCl2(CO)2 + H2O → PtH(OH)Cl2(CO)2", "note": "Its own record has doubts.", "ωB97M-V": 179.3, "PW6B95-D3(BJ)": 190.7, "PBE0-D3(BJ)": 189.9, "r²SCAN-D4": 173.4}, {"member": "PtCl2(CO)2 + H2S → PtH(SH)Cl2(CO)2", "note": "Its own record has doubts.", "ωB97M-V": 98.3, "PW6B95-D3(BJ)": 109.8, "PBE0-D3(BJ)": 106.3, "r²SCAN-D4": 105.8}, {"member": "PtCl2(CO)2 + HBr → PtHBrCl2(CO)2", "note": "Its own record has doubts.", "ωB97M-V": 86.7, "PW6B95-D3(BJ)": 95.4, "PBE0-D3(BJ)": 92.2, "r²SCAN-D4": 89.2}, {"member": "PtCl2(CO)2 + HCl → PtHCl3(CO)2", "note": "Its own record has doubts.", "ωB97M-V": 113.0, "PW6B95-D3(BJ)": 123.5, "PBE0-D3(BJ)": 120.9, "r²SCAN-D4": 115.2}, {"member": "PtCl2(CO)2 + HF → PtHCl2F(CO)2", "note": "Its own record has doubts.", "ωB97M-V": 171.3, "PW6B95-D3(BJ)": 182.0, "PBE0-D3(BJ)": 183.0, "r²SCAN-D4": 161.6}, {"member": "PtCl2(CO)2 + HI → PtHCl2I(CO)2", "note": "Its own record has doubts.", "ωB97M-V": 62.4, "PW6B95-D3(BJ)": 68.7, "PBE0-D3(BJ)": 64.8, "r²SCAN-D4": 64.8}, {"member": "PtCl2(CO)2 + N2H4 → Pt(NH2)2Cl2(CO)2", "note": "Its own record has doubts.", "ωB97M-V": 71.7, "PW6B95-D3(BJ)": 81.3, "PBE0-D3(BJ)": 80.4, "r²SCAN-D4": 55.9}, {"member": "PtCl2(CO)2 + NH3 → PtH(NH2)Cl2(CO)2", "ωB97M-V": 160.2, "PW6B95-D3(BJ)": 174.8, "PBE0-D3(BJ)": 171.9, "r²SCAN-D4": 163.9}, {"member": "PtCl2(CO)2 + PH3 → PtH(PH2)Cl2(CO)2", "note": "Its own record has doubts.", "ωB97M-V": 66.7, "PW6B95-D3(BJ)": 82.4, "PBE0-D3(BJ)": 79.4, "r²SCAN-D4": 84.4}, {"member": "PtCl2(CO)2 + SiH2Cl2 → Pt(SiH2Cl)Cl3(CO)2", "note": "Its own record has doubts.", "ωB97M-V": 114.0, "PW6B95-D3(BJ)": 123.2, "PBE0-D3(BJ)": 128.1, "r²SCAN-D4": 134.2}, {"member": "PtCl2(CO)2 + SiH2Cl2 → PtH(SiHCl2)Cl2(CO)2", "note": "Its own record has doubts.", "ωB97M-V": 11.3, "PW6B95-D3(BJ)": 27.2, "PBE0-D3(BJ)": 21.8, "r²SCAN-D4": 25.3}, {"member": "PtCl2(CO)2 + SiH4 → PtH(SiH3)Cl2(CO)2", "note": "Its own record has doubts.", "ωB97M-V": 19.1, "PW6B95-D3(BJ)": 35.4, "PBE0-D3(BJ)": 29.3, "r²SCAN-D4": 32.0}, {"member": "PtCl2(CO)2 + SiHCl3 → PtH(SiCl3)Cl2(CO)2", "note": "Its own record has doubts.", "ωB97M-V": 27.4, "PW6B95-D3(BJ)": 41.7, "PBE0-D3(BJ)": 32.6, "r²SCAN-D4": 35.9}], "agreement": {"margin": 4.0, "all methods": {"on_each_member's_sign": {"agree": 19, "disagree": 0}, "on_each_pair's_order": {"agree": 159, "disagree": 2, "too_close_to_tell": 10}}, "PW6B95-D3(BJ) against ωB97M-V": {"on_each_member's_sign": {"agree": 19, "disagree": 0}, "on_each_pair's_order": {"agree": 164, "disagree": 0, "too_close_to_tell": 7}, "mean_difference": 12.3, "mean_absolute_difference_as_percent_of_the_mean_size": 14.2, "mean_absolute_difference_in_changes_between_members_as_percent_of_their_mean_size": 7.3}, "PBE0-D3(BJ) against ωB97M-V": {"on_each_member's_sign": {"agree": 19, "disagree": 0}, "on_each_pair's_order": {"agree": 163, "disagree": 0, "too_close_to_tell": 8}, "mean_difference": 9.22, "mean_absolute_difference_as_percent_of_the_mean_size": 10.6, "mean_absolute_difference_in_changes_between_members_as_percent_of_their_mean_size": 6.4}, "r²SCAN-D4 against ωB97M-V": {"on_each_member's_sign": {"agree": 19, "disagree": 0}, "on_each_pair's_order": {"agree": 160, "disagree": 2, "too_close_to_tell": 9}, "mean_difference": 4.85, "mean_absolute_difference_as_percent_of_the_mean_size": 11.6, "mean_absolute_difference_in_changes_between_members_as_percent_of_their_mean_size": 18.7}}}, {"quantity": "the enthalpy of the fastest path's highest saddle over the free reactants at 298 K, in kJ/mol", "methods_and_checks": ["Single points in def2-TZVPD in PySCF, on ωB97X-D3(BJ) structures (or in a few cases ωB97X-V's) that the learned potential OrbMol-v2 proposed, with harmonic thermal terms. Each is one reaction of free molecules in the gas, which was listed by rule, and the pair may react faster in another way. Against measurements on small molecules, ωB97M-V missed three of our five marks. Its reaction enthalpies are off by 7 kJ/mol on average (8%) in 27 cases with no transition metal, which passed, and by 20 (24%) in 14 with one, which missed. Its 16 rates of abstraction are off threefold on average, which passed. Its 12 other rates are off twentyfold, and their changes between like cases by 106%, which missed. The worst are its only two of transition metals: Ti(NMe2)4 with NH3 is ten million times too slow, for no known reason, and Fe(CO)4 with H2, which changes spin, 20,000 times too fast. Its 20 activation energies are off by 7 kJ/mol (42%), which missed. In that order CCSD(T), which lacks that Ti case, is off by 6%, 16%, elevenfold, eightfold and 21%. Four more cases have no calculated rate. Nearly all the rates are of silanes and germanes, and none is of Mo, W, Ru, Rh or Ir, nor of an exchange between centres, a silylation, an addition to an oxo or a transfer of O."], "members": [{"member": "PtCl2(CO)2 + CH3OH → PtH(CH3O)Cl2(CO)2", "note": "Its own record has doubts.", "ωB97M-V": 263.3, "PW6B95-D3(BJ)": 266.3, "PBE0-D3(BJ)": 258.5, "r²SCAN-D4": 233.9}, {"member": "PtCl2(CO)2 + CH4 → PtH(CH3)Cl2(CO)2", "note": "Its own record has doubts.", "ωB97M-V": 213.9, "PW6B95-D3(BJ)": 226.7, "PBE0-D3(BJ)": 214.5, "r²SCAN-D4": 212.9}, {"member": "PtCl2(CO)2 + Cl2 → PtCl4(CO)2", "note": "Its own record has doubts.", "ωB97M-V": 210.0, "PW6B95-D3(BJ)": 199.8, "PBE0-D3(BJ)": 198.1, "r²SCAN-D4": 176.5}, {"member": "PtCl2(CO)2 + GeH4 → PtH(GeH3)Cl2(CO)2", "note": "Its own record has doubts.", "ωB97M-V": 75.3, "PW6B95-D3(BJ)": 87.6, "PBE0-D3(BJ)": 83.1, "r²SCAN-D4": 91.6}, {"member": "PtCl2(CO)2 + H2 → PtH2Cl2(CO)2", "note": "Its own record has doubts.", "ωB97M-V": 119.2, "PW6B95-D3(BJ)": 141.2, "PBE0-D3(BJ)": 133.1, "r²SCAN-D4": 142.4}, {"member": "PtCl2(CO)2 + H2O → PtH(OH)Cl2(CO)2", "note": "Its own record has doubts.", "ωB97M-V": 268.2, "PW6B95-D3(BJ)": 271.2, "PBE0-D3(BJ)": 263.2, "r²SCAN-D4": 240.7}, {"member": "PtCl2(CO)2 + H2S → PtH(SH)Cl2(CO)2", "note": "Its own record has doubts.", "ωB97M-V": 158.6, "PW6B95-D3(BJ)": 158.4, "PBE0-D3(BJ)": 147.8, "r²SCAN-D4": 140.8}, {"member": "PtCl2(CO)2 + HBr → PtHBrCl2(CO)2", "note": "Its own record has doubts.", "ωB97M-V": 164.3, "PW6B95-D3(BJ)": 165.3, "PBE0-D3(BJ)": 158.6, "r²SCAN-D4": 155.0}, {"member": "PtCl2(CO)2 + HCl → PtHCl3(CO)2", "note": "Its own record has doubts.", "ωB97M-V": 200.7, "PW6B95-D3(BJ)": 204.0, "PBE0-D3(BJ)": 197.3, "r²SCAN-D4": 190.8}, {"member": "PtCl2(CO)2 + HF → PtHCl2F(CO)2", "note": "Its own record has doubts.", "ωB97M-V": 301.8, "PW6B95-D3(BJ)": 303.1, "PBE0-D3(BJ)": 295.9, "r²SCAN-D4": 264.9}, {"member": "PtCl2(CO)2 + HI → PtHCl2I(CO)2", "note": "Its own record has doubts.", "ωB97M-V": 110.7, "PW6B95-D3(BJ)": 115.7, "PBE0-D3(BJ)": 112.8, "r²SCAN-D4": 116.2}, {"member": "PtCl2(CO)2 + PH3 → PtH(PH2)Cl2(CO)2", "note": "Its own record has doubts.", "ωB97M-V": 135.3, "PW6B95-D3(BJ)": 139.6, "PBE0-D3(BJ)": 129.2, "r²SCAN-D4": 128.5}, {"member": "PtCl2(CO)2 + SiH2Cl2 → Pt(SiH2Cl)Cl3(CO)2", "note": "Its own record has doubts.", "ωB97M-V": 187.4, "PW6B95-D3(BJ)": 182.4, "PBE0-D3(BJ)": 179.4, "r²SCAN-D4": 176.2}, {"member": "PtCl2(CO)2 + SiH2Cl2 → PtH(SiHCl2)Cl2(CO)2", "note": "Its own record has doubts.", "ωB97M-V": 87.3, "PW6B95-D3(BJ)": 97.7, "PBE0-D3(BJ)": 93.7, "r²SCAN-D4": 103.2}, {"member": "PtCl2(CO)2 + SiH4 → PtH(SiH3)Cl2(CO)2", "note": "Its own record has doubts.", "ωB97M-V": 79.3, "PW6B95-D3(BJ)": 91.2, "PBE0-D3(BJ)": 86.6, "r²SCAN-D4": 95.1}, {"member": "PtCl2(CO)2 + SiHCl3 → PtH(SiCl3)Cl2(CO)2", "note": "Its own record has doubts.", "ωB97M-V": 99.8, "PW6B95-D3(BJ)": 111.0, "PBE0-D3(BJ)": 107.2, "r²SCAN-D4": 117.2}], "agreement": {"margin": 4.0, "all methods": {"on_each_member's_sign": {"agree": 16, "disagree": 0}, "on_each_pair's_order": {"agree": 113, "disagree": 2, "too_close_to_tell": 5}}, "PW6B95-D3(BJ) against ωB97M-V": {"on_each_member's_sign": {"agree": 16, "disagree": 0}, "on_each_pair's_order": {"agree": 116, "disagree": 1, "too_close_to_tell": 3}, "mean_difference": 5.38, "mean_absolute_difference_as_percent_of_the_mean_size": 4.4, "mean_absolute_difference_in_changes_between_members_as_percent_of_their_mean_size": 10.5}, "PBE0-D3(BJ) against ωB97M-V": {"on_each_member's_sign": {"agree": 16, "disagree": 0}, "on_each_pair's_order": {"agree": 116, "disagree": 0, "too_close_to_tell": 4}, "mean_difference": -1.01, "mean_absolute_difference_as_percent_of_the_mean_size": 4.0, "mean_absolute_difference_in_changes_between_members_as_percent_of_their_mean_size": 10.5}, "r²SCAN-D4 against ωB97M-V": {"on_each_member's_sign": {"agree": 16, "disagree": 0}, "on_each_pair's_order": {"agree": 113, "disagree": 2, "too_close_to_tell": 5}, "mean_difference": -5.58, "mean_absolute_difference_as_percent_of_the_mean_size": 10.4, "mean_absolute_difference_in_changes_between_members_as_percent_of_their_mean_size": 27.8}}}]}